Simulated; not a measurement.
{"formula": "Gd3Ni2Rh2Si4", "space_group": "Immm", "property": "plasma frequency and Fermi velocity", "method": {"name": "r²SCAN", "program": "The DFT code and BoltzTraP2 26.3.1", "known_error": "In our tests on 28 metals, its plasma frequencies missed the measured ones by 13% in the median and were mostly too high, most of all in the magnets Fe and FeSn, at 1.7 and 2.6 times the measured."}, "notes": ["BoltzTraP2 interpolated the bands from 3326 irreducible k-points. The sums over the Fermi surface are at 300 K, without spin–orbit coupling. The plasma frequency is Drude's, unscreened. All electrons are taken to have one mean free path λ, which isn't calculated. Correlations that make electrons heavier are left out.", "These are the figures of the magnetic order that is given, and can change much with that order.", "The remaining notes are on the crystal's structure and ground state.", "r²SCAN can choose the wrong magnetic order in a metal."], "structure": {"cell": {"a": 4.05, "b": 4.044, "c": 23.465}, "sites": [["Gd", "2a", 0, 0, 0], ["Gd", "4j", 0.5, 0, 0.144], ["Ni", "4j", 0.5, 0, 0.4027], ["Rh", "4i", 0, 0, 0.2493], ["Si", "4i", 0, 0, 0.4489], ["Si", "4j", 0.5, 0, 0.3052]], "relaxed_in": "r²SCAN", "starting_structure": "a guess, made by putting other elements into another crystal's structure, and relaxing or resizing it with learned potentials"}, "values": {"plasma_frequency_eV": 2.39, "rms_fermi_velocity_1e5_m_per_s": 2.88, "resistivity_times_mean_free_path_1e-16_ohm_m2": 27.1, "lowest_plasma_frequency_eV": 2.35, "highest_plasma_frequency_eV": 2.43, "resistivity_times_mean_free_path_along_best_axis_1e-16_ohm_m2": 25.5, "resistivity_times_mean_free_path_along_worst_axis_1e-16_ohm_m2": 28.4}, "ground_state": {"method": "r²SCAN", "program": "dft", "energy_above_hull_meV_per_atom": 0, "magnetic_order": "antiferromagnetic"}, "notes_on_the_results": {"notes": ["The plasma frequency is 2.43 eV along a, 2.41 along b and 2.35 along c, with a root mean square of 2.39. On their own k-mesh, these sums have 0.46 states per eV and atom at the Fermi level.", "The resistivity times λ is 25.5 × 10⁻¹⁶ Ω m² along a, 27.7 along b and 28.4 along c, with a harmonic mean of 27.1."]}, "run_times": {"this_property": ["r²SCAN single point with band energies, 30 runs (22 atoms, 288 k-points, spin-polarised): from 87 s (bands at 260 k-points) to 4.4 min (bands at 160 k-points) on 16 vCPUs, summing to 73 min.", "BoltzTraP2, band interpolation and Boltzmann transport, 4 runs (22 atoms, 28 bands): from 4 s (64 irreducible k-points) to 11 s (1,301 irreducible k-points) on 4 vCPUs (Intel Xeon), summing to 25 s.", "BoltzTraP2, band interpolation and Boltzmann transport (22 atoms, 28 bands, 3,326 irreducible k-points): 27 s on 32 vCPUs (AMD EPYC).", "Together these used 20 vCPU-hours."]}}